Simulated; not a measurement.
{"series": "Pairs of F on a site of O with a defect on a site of Si in zircon-type HfSiO4, at the charge 0", "what_changes": "the partner", "about": "These values are gathered from the members' own records, and the series may have further members that aren't given here. A pair of members is compared in the methods that have both. The methods disagree on it if two put it in opposite orders, each by more than any stated margin, and it's otherwise too close to tell if one is within that margin. Signs are counted likewise. A percentage is null where the mean size is within the margin. Agreement between methods doesn't show that they're right.", "quantities": [{"quantity": "the relaxation volume, in Å³", "methods_and_checks": ["Plane-wave PAW DFT, from supercells' stresses, with each method on its own lattice. Against measurements, and as a share of their mean size, HSE06 missed the volumes of 12 dopants in Si, Ge, GaAs and diamond by 20% on average, the pressure shifts of 16 levels in Si, Ge, GaAs and InP by 19%, and the traceless dipoles of 6 defects in Si and diamond by 26%, with every clear sign right. Most of those levels' shifts are largely the band's own. No other host was checked, and so no oxide or nitride."], "members": [{"member": "Al on a site of Si", "HSE06": 4.3, "DD-r²SCAN": 4.1, "r²SCAN": 4.2, "HSEsol": 4.1}, {"member": "B on a site of Si", "HSE06": -3.9, "DD-r²SCAN": -3.9, "r²SCAN": -4.0, "HSEsol": -4.1}, {"member": "P on a site of Si", "HSE06": 2.3, "DD-r²SCAN": 2.0, "r²SCAN": 2.1}], "agreement": {"margin": 0.7, "all methods": {"on_each_member's_sign": {"agree": 3, "disagree": 0}, "on_each_pair's_order": {"agree": 3, "disagree": 0}}, "DD-r²SCAN against HSE06": {"on_each_member's_sign": {"agree": 3, "disagree": 0}, "on_each_pair's_order": {"agree": 3, "disagree": 0}, "mean_difference": -0.167, "mean_absolute_difference_as_percent_of_the_mean_size": 4.8, "mean_absolute_difference_in_changes_between_members_as_percent_of_their_mean_size": 3.7}, "r²SCAN against HSE06": {"on_each_member's_sign": {"agree": 3, "disagree": 0}, "on_each_pair's_order": {"agree": 3, "disagree": 0}, "mean_difference": -0.133, "mean_absolute_difference_as_percent_of_the_mean_size": 3.8, "mean_absolute_difference_in_changes_between_members_as_percent_of_their_mean_size": 1.2}, "HSEsol against HSE06": {"on_each_member's_sign": {"agree": 2, "disagree": 0}, "on_each_pair's_order": {"agree": 1, "disagree": 0}, "mean_difference": -0.2, "mean_absolute_difference_as_percent_of_the_mean_size": 4.9, "mean_absolute_difference_in_changes_between_members_as_percent_of_their_mean_size": 0.0}}}]}